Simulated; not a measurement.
{"formula": "YIr2Al9", "space_group": "I4_1/amd", "property": "orbital make-up of the electronic states", "method": {"name": "r²SCAN, with Löwdin's projections of the states", "program": "our DFT code", "known_error": "In our tests on 61 crystals, our DFT code and VASP agreed within 0.05 eV on a centre and 1 point on a share nine times in ten, but another choice of orbitals often changes a share by 10 to 60% of itself, and typically moves a centre by 0.1 eV, or by 0.3 for an early metal's d and 0.7 for a metal's p."}, "notes": ["Our DFT code projects the states on free atoms' orbitals, made orthogonal by Löwdin's method, and our own script averages over energy, so counts and shares are approximate.", "A shell's centre is the mean energy of the middle 80% of its filled states, over all its element's atoms, and its marks are the means around their 10% and 90% points. Its count includes its share of the bonds, so a formally empty shell has one too.", "Energies are from the Fermi level, and states are counted down to −12 eV, or −17 for Y 4d and Al 3p. A shell may have gaps between its marks, so its centre is a mean and needn't be a level. Weight in a distant band can pull a mark far out, and the centre too.", "Densities of states are of both spins, and are converged to about 5%, except beside narrow peaks and in dips. Those at the Fermi level are averaged over about 0.1 eV, so beside a steep edge they take in its tail.", "The rest of the states lies in shells that aren't named, such as most elements' outer s, or in no orbital, as between the atoms. Most metals' empty p shells aren't projected on, so their neighbours' counts and shares take in part of that weight.", "The d shell of Y is wide enough to take in part of the neighbours' states, so its weight in the filled states and at the Fermi level can be too high.", "These states are calculated without spin–orbit coupling, which would split Ir 5d."], "structure": {"origin_choice": 2, "cell": {"a": 10.706, "c": 6.836}, "sites": [["Y", "4a", 0, 0.75, 0.125], ["Ir", "8d", 0, 0, 0.5], ["Al", "4b", 0, 0.25, 0.375], ["Al", "32i", 0.1216, 0.0507, 0.183]], "relaxed_in": "r²SCAN", "starting_structure": "a guess, made by putting other elements into a known structure and scaling its cell"}, "values": {"filled_shells": {"Y 4d": {"electrons_per_atom": 2.1, "centre_eV": -2.51, "lower_mark_eV": -6.6, "upper_mark_eV": -0.3}, "Ir 5d": {"electrons_per_atom": 8.2, "centre_eV": -3.83, "lower_mark_eV": -6.0, "upper_mark_eV": -1.8}, "Al 3p": {"electrons_per_atom": 2.2, "centre_eV": -4.48, "lower_mark_eV": -8.8, "upper_mark_eV": -1.1}}, "states_at_the_fermi_level_per_eV_per_atom": 0.35, "mean_states_per_eV_per_atom_in_ranges_from_the_fermi_level": {"−1.5 to 0 eV": 0.3, "−0.3 to 0 eV": 0.38, "0 to 0.3 eV": 0.35, "0 to 1.5 eV": 0.37}, "shares_at_the_fermi_level_percent": {"Al 3p": 45, "Y 4d": 16, "Ir 5d": 13, "the rest": 27}, "states_at_the_fermi_level_per_eV_per_atom_of_its_element": {"Y 4d": 0.66, "Ir 5d": 0.27, "Al 3p": 0.21}}, "ground_state": {"method": "r²SCAN", "program": "our DFT code", "energy_above_hull_meV_per_atom": 78, "magnetic_order": "none"}, "notes_on_the_results": {"notes": ["Within 1.5 eV of the Fermi level the density of states, per eV and atom and averaged over about 0.1 eV, is highest (0.46) at the lower end of that range. Within 1.5 eV of the Fermi level it is lowest (0.19) at −1.10 eV."]}, "run_times": {"this_property": ["Our DFT code, r²SCAN single point with density of states (24 atoms, 6×6×6 k-mesh, 12×12×12 k-mesh for the density of states): 45 s on 16 vCPUs (AMD EPYC)."]}}